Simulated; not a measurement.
{"property": "segregation of a dopant, solute or vacancy to a planar fault", "host": "Si", "host_structure": "diamond-cubic", "fault": "intrinsic stacking fault on (1 1 1)", "guest": "interstitial Ag, at a charge of +1", "series": ["Interstitials at the intrinsic stacking fault on (1 1 1) in diamond-cubic Si"], "definition": "A segregation energy is that of the cell with the guest at a site, less that with it at the reference, 10.6 Å from the fault's middle. A negative one means that the fault binds the guest. The cell has a uniform background of opposite charge, and no free carriers. The record is for this charge alone, which needn't be the stable one.", "method": "r²SCAN in VASP 6.6.1, with plane waves and PAW, in a fixed periodic cell of 192 sites, in which the faults lie 25 Å apart and the guest 13.3 Å from its images. The learned potential PET-MAD, which knows no charge, relaxed 17 starts, in the empty spheres and bonds near the fault and far from it. r²SCAN relaxed every atom from 13 starts, among them the potential's lowest forms, shaken and without symmetry. It took the PAW files Si and Ag, and our own optimiser moved the atoms. Any Bader charges are critic2's, on VASP's grid, and any moments are within the PAW spheres. The plane waves had a cutoff of 350 eV, with Gaussian smearing of 0.01 eV, and energies are taken to zero width. The k-mesh was 2×2×1, shifted off Γ. Each final structure was run with and without spin, unless it had closed shells and a gap of over 0.4 eV, and the lower state kept. HSE06 and PBEsol repeated the main sites as single points on r²SCAN's structures, at 350 and 350 eV. The structures were scaled by 0.999 for PBEsol, which brings the pure host to that functional's own volume. HSE06 began from r²SCAN's spin, at the one k-point (¼, ¼, ¼) and with a coarser grid for the orbitals, and its energies add r²SCAN's change from those to its own mesh and grid. There is no spin–orbit coupling, and no vibration or temperature. Neighbours are listed out to 2.87 Å, or to 1.22 times the nearest one's distance if that is more. The clean fault's and the perfect crystal's values are from smaller cells, with their own meshes and cutoffs. VASP's warning BRMIX is harmless where it comes from starting a charged cell with neutral atoms' densities.", "known_errors": "No segregation energy has been checked against a measurement. Wider or longer cells moved ten guests' energies by 0.003 eV (3%) on average, and at most by 0.019. A search with about three times the starts, and harder shakes, changed one of 32 cases drawn at random by over 0.01 eV: an interstitial H, by 0.08. None of those guests had a lone pair. Any checks and tests that are quoted were made in another program, our DFT code, on like cells. On 33 cases in semiconductors, the two programs' segregation energies differed on average by 0.005 eV (2%) in r²SCAN and 0.004 (2%) in HSE06, and at most by 0.04 of 1.5 eV.", "segregation_energy_on_the_lowest_site_found_in_the_fault's_own_layers_eV": {"r2SCAN": -0.245, "HSE06": -0.266, "PBEsol": -0.217}, "agreement": "The methods agree on the sign. They span 0.049, or 20% of their mean size.", "sites": [{"height_ang": -1.59, "segregation_energy_eV": {"r2SCAN": -0.245, "HSE06": -0.266, "PBEsol": -0.217}, "r2SCAN": {"neighbours_ang": "6 Si at 2.606, 3 Si at 3.006, 3 Si at 3.013", "bader_charge_e": 0.1, "gap_on_a_mesh_that_misses_the_band_edges_eV": 0.86}}, {"height_ang": -4.36, "segregation_energy_eV": {"r2SCAN": -0.014}, "r2SCAN": {"neighbours_ang": "1 Si at 2.484, 3 Si at 2.499, 3 Si at 2.766, 3 Si at 2.793", "bader_charge_e": 0.0, "gap_on_a_mesh_that_misses_the_band_edges_eV": 0.95}}, {"height_ang": -5.13, "segregation_energy_eV": {"r2SCAN": -0.015}, "r2SCAN": {"neighbours_ang": "3 Si at 2.493, 1 Si at 2.502, 3 Si at 2.775, 3 Si at 2.780", "bader_charge_e": 0.0, "gap_on_a_mesh_that_misses_the_band_edges_eV": 0.93}}, {"height_ang": -10.63, "role": "the reference", "stands_at_eV": 0.0, "r2SCAN": {"neighbours_ang": "4 Si at 2.495, 3 Si at 2.775, 3 Si at 2.780", "bader_charge_e": 0.0, "gap_on_a_mesh_that_misses_the_band_edges_eV": 0.87}}, {"height_ang": -11.4, "segregation_energy_eV": {"r2SCAN": 0.001}, "r2SCAN": {"neighbours_ang": "4 Si at 2.495, 3 Si at 2.773, 3 Si at 2.781", "bader_charge_e": 0.0, "gap_on_a_mesh_that_misses_the_band_edges_eV": 0.87}}], "clean_fault_r2SCAN": {"energy_mJ_per_m2": 55.2, "expansion_along_the_normal_ang": 0.042, "volume_for_each_site_ang3": 20.16}, "perfect_crystal_r2SCAN": {"space_group": "Fd-3m (227)", "unstrained_cell_to_which_the_indices_refer": {"a_ang": 5.44, "b_ang": 5.44, "c_ang": 5.44, "alpha": 90.0, "beta": 90.0, "gamma": 90.0}, "bulk_modulus_at_fixed_shape_and_sites_GPa": 98, "unstrained_gap_on_its_own_denser_mesh_eV": 0.78}, "structures_r2SCAN": {"about": "The atoms are those nearest the guest, in Å from it, with z along the fault's normal.", "cell_ang": [[11.54, -6.663, 0.0], [0.0, 13.325, 0.0], [0.0, 0.0, 25.168]], "at_a_height_of_-1.59_ang": ["Ag 0.000 0.000 0.000", "Si 0.000 -2.299 -1.224", "Si -1.991 1.150 -1.224", "Si 1.991 1.150 -1.224", "Si -1.990 1.150 1.231", "Si 0.000 -2.298 1.231", "Si 1.990 1.150 1.231", "Si -1.943 -1.122 -2.000", "Si 0.000 2.244 -2.001", "Si 1.943 -1.122 -2.001", "Si -1.943 -1.121 2.012", "Si 1.943 -1.122 2.012", "Si 0.000 2.244 2.012"], "at_the_reference": ["Ag 0.000 0.000 0.000", "Si 0.000 -0.001 -2.494", "Si -2.035 -1.176 0.838", "Si 0.001 2.351 0.837", "Si 2.036 -1.175 0.837", "Si -1.963 -1.134 -1.599", "Si 1.964 -1.134 -1.599", "Si 0.001 2.267 -1.599", "Si -1.960 1.132 1.613", "Si 0.001 -2.265 1.613", "Si 1.962 1.132 1.613"]}, "run_times": ["r²SCAN relaxation of the perfect crystal, in VASP (2 atoms): 40 s on 16 vCPUs (AMD EPYC).", "r²SCAN relaxation of a fault, with single points of it and of the perfect crystal, in VASP (16 atoms): 158 s on 32 vCPUs (AMD EPYC).", "a search of a guest's sites and forms on the learned potential PET-MAD (192 atoms): 159 s on 16 vCPUs (AMD EPYC).", "r²SCAN runs of the wide cell without a guest, in VASP, 2 runs (192 atoms): 543 to 1,831 s each on 32 vCPUs (AMD EPYC).", "r²SCAN relaxation and single point of a guest at one site, in VASP, 13 runs (193 atoms): 1,678 to 8,286 s each on 32 vCPUs (AMD EPYC, Intel Xeon).", "HSE06 single points on r²SCAN's structures, in VASP, 2 runs (193 atoms): 1,171 to 1,242 s each on 32 vCPUs (AMD EPYC).", "PBEsol search for the perfect crystal's volume, in VASP (2 atoms): 10 s on 16 vCPUs (Intel Xeon).", "PBEsol single points on r²SCAN's structures, in VASP, 2 runs (193 atoms): 189 to 326 s each on 32 vCPUs (AMD EPYC, Intel Xeon)."]}